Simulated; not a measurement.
{"formula": "FrTl(SeO4)2", "space_group": "R-3", "property": "orbital make-up of the electronic states", "method": {"name": "r²SCAN, with Löwdin's projections of the states", "program": "our DFT code", "known_error": "In our tests on 61 crystals, our DFT code and VASP agreed within 0.05 eV on a centre and 1 point on a share nine times in ten, but another choice of orbitals often changes a share by 10 to 60% of itself, and typically moves a centre by 0.1 eV, or by 0.3 for an early metal's d and 0.7 for a metal's p."}, "notes": ["Our DFT code projects the states on free atoms' orbitals, made orthogonal by Löwdin's method, and our own script averages over energy, so counts and shares are approximate.", "A shell's centre is the mean energy of the middle 80% of its filled states, over all its element's atoms, and its marks are the means around their 10% and 90% points. Its count includes its share of the bonds, so a formally empty shell has one too.", "What a shell has below the lowest energy that is counted, as in the 2s bands of N, O and F, is left out, so its count can be short.", "Energies are from the valence-band top, and states are counted down to −12 eV, or −17 for Tl 6s. A shell may have gaps between its marks, so its centre is a mean and needn't be a level. Weight in a distant band can pull a mark far out, and the centre too.", "The shares of the highest filled and the lowest empty state are means over any states that are degenerate with them. Those within 0.3 eV can differ, since a flatter band nearby can outweigh that state.", "The rest of the states lies in shells that aren't named, such as most elements' outer s, or in no orbital, as between the atoms. Most metals' empty p shells aren't projected on, so their neighbours' counts and shares take in part of that weight.", "These states are calculated without spin–orbit coupling, which would split Se 4p and Tl 6p.", "The remaining notes are on the crystal's structure and ground state.", "Nearly all the compounds of Fr from which the hull is built are copies of like elements' compounds, so a missing competing phase is likelier than usual.", "The gap in r²SCAN is typically 20 to 30% too narrow, by our tests."], "structure": {"cell": {"a": 5.197, "c": 28.053}, "sites": [["Fr", "3a", 0, 0, 0], ["Tl", "3b", 0, 0, 0.5], ["Se", "6c", 0, 0, 0.2338], ["O", "6c", 0, 0, 0.2916], ["O", "18f", -0.0033, 0.3003, 0.7856]], "relaxed_in": "r²SCAN", "starting_structure": "a guess, made by putting other elements into another crystal's structure, with its cell estimated from like compounds, by learned potentials and a fit to DFT's volumes"}, "values": {"filled_shells": {"Tl 6s": {"electrons_per_atom": 0.7, "centre_eV": -5.54, "lower_mark_eV": -9.1, "upper_mark_eV": -2.6}, "Tl 6p": {"electrons_per_atom": 0.7, "centre_eV": -4.03, "lower_mark_eV": -8.4, "upper_mark_eV": -1.6}, "Se 4p": {"electrons_per_atom": 1.4, "centre_eV": -4.92, "lower_mark_eV": -6.5, "upper_mark_eV": -2.9}, "O 2p": {"electrons_per_atom": 4.9, "centre_eV": -1.92, "lower_mark_eV": -6.0, "upper_mark_eV": -0.2}}, "shares_within_0.3_eV_of_the_valence_band_top_percent": {"O 2p": 96, "the rest": 3}, "shares_within_0.3_eV_of_the_conduction_band_bottom_percent": {"O 2p": 37, "Tl 6s": 37, "the rest": 25}, "shares_of_the_highest_filled_state_percent": {"O 2p": 96, "the rest": 4}, "shares_of_the_lowest_empty_state_percent": {"Tl 6s": 34, "O 2p": 34, "the rest": 31}}, "ground_state": {"method": "r²SCAN", "program": "our DFT code", "energy_above_hull_meV_per_atom": 0, "magnetic_order": "none"}, "run_times": {"this_property": ["Our DFT code, r²SCAN single point with density of states (12 atoms, 6×6×6 k-mesh, 13×13×13 k-mesh for the density of states): 41 s on 16 vCPUs (Intel Xeon)."]}}